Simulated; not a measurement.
{"film": "amorphous In–Ga–Zn oxide (In:Ga:Zn = 2:1:2)", "defect": "one H in an oxygen vacancy", "series": "Single H atoms in oxygen vacancies in amorphous In–Ga–Zn oxide (In:Ga:Zn = 2:1:2), from site to site", "method": "Plane-wave PAW DFT in our DFT code, at the one k-point (¼, ¼, ¼) and at the film's own fixed lattice. r²SCAN found the structures, with the middle of a smooth cutoff at 330 eV in the searches and then at 540 eV. HSE06, DD-PBE0 and HISS are single points at those structures, at 510 eV. DD-PBE0 has 1/ε∞ = 0.265 of exact exchange, by the film's calculated ε∞, and HISS is a double range-separated hybrid. An even number of electrons was relaxed without spin, and then tested for a lower magnetic state in r²SCAN, but in the hybrids only at saddles with a narrow gap. \"HSE06, relaxed\" is no single point, but has each structure converged again in HSE06. At each charge DFT relaxed starting structures about the site, and for a full shell that stayed there a learned potential proposed more. The lowest form at the site was taken, which needn't be the lowest in the cell. Where hops were searched, it then settled, step by step, into any lower minimum that it reaches with its electrons kept, either over less than 0.2 eV or, if that minimum is no hop away, by a way no higher than its lowest hop. Values are for the settled form unless they say otherwise. Only forms with the H on metal were searched, and a hydroxyl beside trapped electrons may lie lower. Further electrons count as the defect's if a metal within 4.2 Å of the H has a good share of them, so their trap may be a new bond beside it. Some starts at −1 moved metals or an O by 1 to 3 Å to make room for one, and how fast such a form arises is unknown. The learned potential followed up only the first round of those starts, and only where that gave a new or lower form. A hop moves an O or H by over 1.5 Å to another site, or changes what an H is bonded to. It keeps any trapped electrons at every minimum and saddle on its way, and in r²SCAN has a barrier back of at least 0.15 eV. Its barrier is r²SCAN's highest saddle over the start, with no zero-point energy or correction for images. Where it has several, those within 0.1 eV of that one were tested too, and some lower ones, as where its prefactor is large. Its rate adds the waiting time over any of them that lengthens the wait by a quarter or more in some method. An untested one may still be the slowest. A rate is along that one way, and counts no time in any minimum but the start. A hop's end may fall further. A single hop may be undone, so these aren't the activation energies of diffusion. Climbing-image nudged elastic bands (NEBs) ran towards the likeliest neighbouring minima. A saddle was sought at each hump, and any that converged was relaxed down both sides, until saddles, or NEBs with no hump, joined the two ends, or a few rounds had run. The lowest hops found are given, with each sort of end in turn. Rates are from harmonic transition-state theory with quantum modes and no thermal expansion, times Skodje and Truhlar's tunnelling factor for a parabolic barrier. A prefactor is one saddle's rate divided by exp(−barrier/kT), so it includes the zero-point energy, which the barrier leaves out. Every method's rate has r²SCAN's prefactor, in which any other mode within 15 cm⁻¹ of zero counts as 15. The modes are the whole cell's, at the lower cutoff. Structures and charges are r²SCAN's. In, Ga and Zn count as bonded to O within 2.65, 2.35 and 2.5 Å, and to H within 2.45, 2.2 and 2.25. A bond to O is broken or made if it passes that by 0.15 Å on both sides. Coordinates are in Å from the O, the vacant site, the H or the middle of two H.", "film's_making": "The film is modelled by 7 cubic, periodic and stoichiometric cells of 161 atoms, with no surface and no hydrogen of their own. A learned potential cooled each from a melt, at 10 K/ps from 1,900 to 700 K, at no pressure. 1 more of this film's cells was dropped for beginning to crystallise. r²SCAN relaxed the cells to zero pressure, though a cube keeps a shear stress of about 1 GPa, and aged them: it put a vacancy (neutral, and +2) or a proton at each O, or a hydride beside each metal atom, relaxed, undid that and relaxed again, and kept any form that was over 0.04 eV lower with no O–O or metal–metal bond. A wider search can still find lower ones. A sputtered or ALD film isn't made so, and its structure may differ.", "known_errors": "At 34 sites r²SCAN's search was repeated with twice the effort and another seed. Of their 50 lowest barriers, 37 stayed within 0.05 eV. The rest moved by a median of 24%, and three several-fold, mostly as the defect began in another form. At the full cutoff and with opposite finite differences, 12 hops' r²SCAN prefactors moved by 0.08 of a decade (root mean square; 20%), but the harmonic approximation itself wasn't tested. Converged again in cells eight times as large, in r²SCAN at the lower cutoff, 61 barriers moved by 0.10 eV (root mean square; 12% of their mean), and most where the defect rearranges the film widely. Nine more had saddles whose filled level lay over r²SCAN's conduction edge or within 0.3 eV of it, and at least four of those ionised. Even with their electrons kept at the defect, the nine fell by 25% on average (17% in HSE06 at those structures), and two by over 75%. At the same structures, 31 r²SCAN barriers differed in VASP by 0.05 eV (root mean square; 6%). Against the RPA at the same structures, 36 barriers of defects with H were on average 12% lower in r²SCAN, and 7 to 8% in HSE06 and DD-PBE0, while HISS's scattered by 12%. For 24 of bare vacancies, the root mean square difference was 5% in HSE06 and DD-PBE0, 10% in r²SCAN and 14% in HISS.", "lab_check": "We found no measured barrier or rate that is known to be this defect's, so these values are unchecked. Models of films' anneals and transistors' drift that were built on like calculations have missed their tests against measurements.", "cell": {"atoms": "In28 Ga14 Zn28 O91", "side_Å": 12.76, "film's_density_g/cm³": 6.03}, "site": "cell 5, site 159 (GaZn3), an O that was chosen at random, apart from its cell's others", "charges": [{"charge": "+1", "start": {"vacant_O_site_in_the_perfect_film": {"its_metals_(and_how_many_O_each_has)": "Ga at 1.90 Å (5 O), Zn at 2.05 Å (4 O), Zn at 2.05 Å (5 O), Zn at 2.05 Å (4 O)", "Bader_charge_e": -1.28, "electron's_potential_energy_over_the_mean_at_O_eV": 0.01}, "hydrogen_is": "H on metal", "hydrogen": [{"nearest_O_Å": 2.633, "its_metals": "Zn at 1.65 Å (3 O), Zn at 1.67 Å (3 O)", "Bader_charge_e": -0.43}]}, "search": "36 relaxations at neighbouring places, 27 NEBs and 29 saddles", "ionising": "It can give electrons to the conduction band, as it becomes a hydroxyl. In r²SCAN the lowest such way found has its top 2.35 eV over the start. That is only an upper bound, and has no rate, since the band lies well over its true edge at this k-point.", "hops": [{"hop": "the O about the H rearrange", "saddles_on_the_way": 3, "at_the_highest": "a rearrangement on the way", "H_moves_Å": [1.21], "film's_change": {"furthest_move": "O by 1.64 Å", "move_over_0.5_Å": "5 O, 4 Zn, 1 Ga and 1 In", "bonds_broken": "2 In–O, 2 Ga–O and 3 Zn–O", "bonds_made": "1 In–O, 2 Ga–O and 3 Zn–O"}, "saddle": {"its_unstable_mode_moves_most": "O", "hydrogen": [{"nearest_O_Å": 2.59, "its_metals": "Zn at 1.63 Å (3 O), Zn at 1.64 Å (3 O)", "Bader_charge_e": -0.43}], "imaginary_wavenumber_cm⁻¹": 104}, "end": {"hydrogen_is": "H on metal", "hydrogen": [{"nearest_O_Å": 2.593, "its_metals": "Zn at 1.74 Å (4 O), Zn at 1.74 Å (4 O)", "Bader_charge_e": -0.44}]}, "end_over_the_start_eV": {"r²SCAN": 0.0, "HSE06": -0.07, "DD-PBE0": -0.08, "HISS": -0.15, "HSE06, relaxed": -0.08}, "barrier_eV": {"r²SCAN": 0.26, "HSE06": 0.25, "DD-PBE0": 0.24, "HISS": 0.2, "HSE06, relaxed": 0.25}, "barrier's_range_across_methods": {"eV": 0.05, "percent_of_their_mean": 23}, "repeats": [{"method": "r²SCAN in VASP 6.6.1, with its usual PAW potentials (In_d, Ga_d, Zn, O and H), at 600 eV and at the same k-point and structures. Where a filled level lies within 0.5 eV of the conduction edge, the lower of a singlet and a triplet is taken. A charged cell's PBEsol start warns of BRMIX, as it begins from neutral atoms.", "barrier_eV": 0.3}], "zero-point_change_eV": 0.01, "rates": {"100 °C": {"prefactor_THz": 16.0, "log10_of_the_rate_per_second": {"r²SCAN": 9.7, "HSE06": 9.8, "DD-PBE0": 9.9, "HISS": 10.4, "HSE06, relaxed": 9.8}, "range_in_decades": 0.7, "H's_rate_over_D's": 0.9}, "250 °C": {"prefactor_THz": 20.0, "log10_of_the_rate_per_second": {"r²SCAN": 10.8, "HSE06": 10.9, "DD-PBE0": 11.0, "HISS": 11.3, "HSE06, relaxed": 10.9}, "range_in_decades": 0.5, "H's_rate_over_D's": 1.0}, "400 °C": {"prefactor_THz": 22.0, "log10_of_the_rate_per_second": {"r²SCAN": 11.4, "HSE06": 11.5, "DD-PBE0": 11.5, "HISS": 11.8, "HSE06, relaxed": 11.5}, "range_in_decades": 0.4, "H's_rate_over_D's": 1.0}}}, {"hop": "H moves among the metals", "saddles_on_the_way": 1, "H_moves_Å": [1.51], "film's_change": {"furthest_move": "Zn by 0.59 Å", "move_over_0.5_Å": "1 Zn", "bonds_broken": "1 Ga–O and 1 Zn–O", "bonds_made": "1 Zn–O"}, "saddle": {"its_unstable_mode_moves_most": "H", "hydrogen": [{"nearest_O_Å": 2.568, "its_metals": "Zn at 1.83 Å (3 O), Zn at 1.97 Å (4 O), Ga at 2.11 Å (4 O)", "Bader_charge_e": -0.48}], "imaginary_wavenumber_cm⁻¹": 254}, "end": {"hydrogen_is": "H on metal", "hydrogen": [{"nearest_O_Å": 2.694, "its_metals": "Ga at 1.60 Å (3 O)", "Bader_charge_e": -0.44}]}, "end_over_the_start_eV": {"r²SCAN": 0.02, "HSE06": -0.02, "DD-PBE0": -0.03, "HISS": -0.09, "HSE06, relaxed": -0.02}, "barrier_eV": {"r²SCAN": 0.26, "HSE06": 0.23, "DD-PBE0": 0.23, "HISS": 0.27, "HSE06, relaxed": 0.24}, "barrier's_range_across_methods": {"eV": 0.04, "percent_of_their_mean": 17}, "zero-point_change_eV": -0.05, "rates": {"100 °C": {"prefactor_THz": 17.0, "log10_of_the_rate_per_second": {"r²SCAN": 9.7, "HSE06": 10.2, "DD-PBE0": 10.1, "HISS": 9.6, "HSE06, relaxed": 10.0}, "range_in_decades": 0.6, "H's_rate_over_D's": 1.7}, "250 °C": {"prefactor_THz": 12.0, "log10_of_the_rate_per_second": {"r²SCAN": 10.5, "HSE06": 10.9, "DD-PBE0": 10.8, "HISS": 10.5, "HSE06, relaxed": 10.8}, "range_in_decades": 0.4, "H's_rate_over_D's": 1.4}, "400 °C": {"prefactor_THz": 9.7, "log10_of_the_rate_per_second": {"r²SCAN": 11.0, "HSE06": 11.3, "DD-PBE0": 11.3, "HISS": 11.0, "HSE06, relaxed": 11.2}, "range_in_decades": 0.3, "H's_rate_over_D's": 1.3}}}, {"hop": "from H on metal to a hydroxyl", "saddles_on_the_way": 2, "H_moves_Å": [1.8], "film's_change": {"furthest_move": "Zn by 1.14 Å", "move_over_0.5_Å": "2 Zn and 1 O", "bonds_broken": "1 In–O and 2 Zn–O", "bonds_made": "2 Zn–O"}, "saddle": {"its_unstable_mode_moves_most": "H", "hydrogen": [{"nearest_O_Å": 1.362, "next_O_Å": 2.41, "between_those_O_Å": 2.58, "nearest_O's_metals": "Zn at 2.06 Å (4 O), In at 2.12 Å (5 O), In at 2.16 Å (5 O)", "its_metals": "Zn at 1.93 Å (3 O), Zn at 2.06 Å (3 O)", "Bader_charge_e": 0.09}], "atoms_within_3.5_Å_of_the_moving_H_xyz": "H 0.00 0.00 0.00; O 1.24 0.27 -0.49; Zn -1.90 0.07 -0.34; Zn -0.68 -0.84 1.75; O 1.30 -1.21 1.62; Zn 1.73 -1.71 -0.21; O -1.33 1.57 -1.62; In 2.10 0.78 1.43; In 0.66 1.09 -2.35; O 0.74 2.31 1.98; O 0.12 -0.75 -3.19; O -2.58 -1.30 -1.76", "imaginary_wavenumber_cm⁻¹": 1412}, "end": {"hydrogen_is": "a hydroxyl", "hydrogen": [{"nearest_O_Å": 0.99, "next_O_Å": 2.37, "between_those_O_Å": 2.62, "nearest_O's_metals": "In at 2.18 Å (5 O), Zn at 2.20 Å (4 O), In at 2.23 Å (5 O)", "Bader_charge_e": 0.52}], "trapped_electrons": {"of_the_highest_filled_level": "Zn with 3 O has 12% (and gains 0.36 e), Zn with 3 O has 11% (and gains 0.35 e)", "closest_of_those_metals": "Zn–Zn at 2.66 Å, against 3.19 in the perfect film"}}, "end_over_the_start_eV": {"r²SCAN": 1.38, "HSE06": 1.48, "DD-PBE0": 1.58, "HISS": 1.97, "HSE06, relaxed": 1.43}, "barrier's_range_across_methods": {"eV": 0.37, "percent_of_their_mean": 19}, "zero-point_change_eV": -0.07, "rates": {"100 °C": {"prefactor_THz": 1300.0, "log10_of_the_rate_per_second": {"r²SCAN": -9.9, "HSE06": -10.8, "DD-PBE0": -11.3, "HISS": -14.9, "HSE06, relaxed": -10.8}, "range_in_decades": 5.0, "H's_rate_over_D's": 5.1}, "250 °C": {"prefactor_THz": 340.0, "log10_of_the_rate_per_second": {"r²SCAN": -3.3, "HSE06": -4.0, "DD-PBE0": -4.3, "HISS": -6.9, "HSE06, relaxed": -4.0}, "range_in_decades": 3.6, "H's_rate_over_D's": 2.4}, "400 °C": {"prefactor_THz": 220.0, "log10_of_the_rate_per_second": {"r²SCAN": 0.5, "HSE06": -0.1, "DD-PBE0": -0.3, "HISS": -2.3, "HSE06, relaxed": 0.0}, "range_in_decades": 2.8, "H's_rate_over_D's": 1.9}}, "notes": ["At the end, in r²SCAN and HSE06, the highest filled level lies over the conduction edge or within 0.3 eV of it, so in a larger cell the band may take its electrons."]}]}], "note_on_the_runs": "A run of rough relaxations has up to four, with the time of all and the steps of the longest.", "run_times": ["rough r²SCAN relaxations of a search, in our DFT code, 9 runs (161 atoms): 412 to 792 s each on 8 vCPUs (AMD EPYC).", "rough r²SCAN bands, with their saddles and descents, in our DFT code, 27 runs (161 atoms): 146 to 1,728 s each on 8 vCPUs (AMD EPYC, Intel Xeon).", "r²SCAN saddle search and single point, in our DFT code, 4 runs (161 atoms): 278 to 329 s each on 8 vCPUs (AMD EPYC).", "single points in HSE06, DD-PBE0, HISS, with the search for lower states, in our DFT code, 6 runs (161 atoms): 37 to 91 s each on one H200.", "HSE06 saddle search and single point, in our DFT code, 3 runs (161 atoms): 28 to 32 s each on one H200.", "r²SCAN relaxation and single point, in our DFT code, 3 runs (161 atoms): 199 to 493 s each on 8 vCPUs (AMD EPYC).", "HSE06 relaxation and single point, in our DFT code, 3 runs (161 atoms): 22 to 31 s each on one H200.", "the whole cell's rough r²SCAN force constants, by finite differences, in our DFT code, 4 runs (161 atoms): 153 to 177 s each on one H200.", "the whole cell's rough r²SCAN force constants, by finite differences, in our DFT code, 2 runs (161 atoms): 180 to 218 s each on one H100.", "single points in r²SCAN, HSE06, DD-PBE0, HISS, with the search for lower states, in our DFT code, 3 runs (161 atoms): 40 to 63 s each on one H100."]}